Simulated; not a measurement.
{"material": "P2₁/m ZrS₃(001) on R-3m Sb₂Te₃(0001)", "family": "junctions of semiconductors and insulators", "design": {"substrate": "Sb2Te3", "film": "ZrS3", "fit": 1}, "method": "One abrupt interface between two stoichiometric slabs in vacuum, at 0 K, with the film strained to the substrate. Indices are on the axes of each space group's standard setting. Each crystal was relaxed beforehand in r²SCAN+rVV10 in VASP. The learned potential PET-MAD ranked its faces and endings, and with D3 chose the arrangement, and but for magnetic metals and some other magnets set the film's thinning and inner displacements and each slab's far face, which DFT holds as they are. r²SCAN+rVV10 in our DFT code (PAW, 480 eV, dipole correction) relaxed up to 6 Å on each side of the interface, and the same atoms of each slab alone, for up to three pairs of endings. The values are those of the pair with the highest work of separation less the cost of its two cuts, which is the potential's less what the bare slabs gain in DFT. Band edges are those of the unstrained bulk crystals in HSE06, plus any spin–orbit shift, lined up by the atoms' potentials in each slab's middle, and followed to the interface along any field there. The spin–orbit shifts of Sb₂Te₃ are HSE06's own, on that build. They're how far the whole zone's edges move, against the mean potential, when the coupling is turned on. The spin–orbit shifts of ZrS₃ are from r²SCAN in VASP.", "check_against_measurements": {"summary": "The valence offsets were compared with published measurements on 103 pairs, whatever face was measured, and the conduction offsets on 40, many of them derived from measured gaps. They were 0.91 and 0.93 eV off (root mean square). Half of the valence offsets were within 0.38 eV, but 19 missed by over 1 eV, and the worst by 3.9 eV. Sorted afterwards, those with a face that is said to be made neutral by a partly filled plane, or with a warning of a field, did no better than predicting no change, and those with a gap of over 6 eV were about 1.2 eV off. The work and the dipole are unchecked. About a fifth of the library was added after this comparison: most of its magnets, ordered alloys and semimetals, every crystal of over 24 atoms, and those with Pr, Nd or a noble gas.", "properties": {"valence offset": {"bar": "missed, with a mean error in a change of 0.92 eV, against a bar of 0.35 and 1.76 for predicting no change", "least_change_taken_as_resolved": "0.95 eV"}, "conduction offset": {"bar": "missed, with a mean error in a change of 0.70 eV, against a bar of 0.35 and 1.42 for predicting no change", "least_change_taken_as_resolved": "0.95 eV"}}}, "known_limit": "Our DFT code often warns that a k-mesh, which is shifted off Γ, lacks the crystal's symmetry. For 107 bulk crystals with that warning, the HSE06 gaps were within 0.1 eV of VASP's. Its effect on the slabs is untested.", "warnings": ["Nothing tests how far the two crystals would react in time, or whether this interface could be grown. Other faces, endings or oxygen contents can give very different values."], "caution": "Some of these results are doubtful; see the notes after them.", "substrate": {"formula": "Sb2Te3", "space_group": "R-3m", "lattice_lengths_A": [4.282, 4.282, 31.137], "face": "(0001)", "cells_in_the_ending": 1, "outer_planes_before_relaxing": "Te, Sb at 1.7 Å", "on_the_relaxed_bare_face": "each element's outermost atom lies at a depth of 0.0 Å for Te and 1.7 Å for Sb", "hse06_gap_eV": null, "r2scan_rvv10_gap_without_spin_orbit_coupling_eV": 0.32, "spin_orbit_coupling_included": true, "bare_ionisation_energy_eV": null, "bare_electron_affinity_eV": null}, "film": {"formula": "ZrS3", "space_group": "P2_1/m", "lattice_lengths_A": [5.143, 3.637, 9.022], "face": "(001)", "cells_in_the_ending": 1, "outer_planes_before_relaxing": "S₂, Zr at 1.6 Å, S at 2.5 Å", "on_the_relaxed_bare_face": "each element's outermost atom lies at a depth of 0.0 Å for S and 1.6 Å for Zr", "note": "The lattice lengths are the unstrained crystal's, and the bare levels the strained film's.", "hse06_gap_eV": 1.96, "r2scan_rvv10_gap_without_spin_orbit_coupling_eV": 1.43, "spin_orbit_coupling_included": true, "bare_ionisation_energy_eV": 6.67, "bare_electron_affinity_eV": 4.72}, "fit": "4 cells of ZrS₃(001) on 5 of Sb₂Te₃(0001), with [010] along [10-10], in 79.4 Å² and 171 atoms; the film is strained by +4.1% and +2.0% in the plane and −1.6% along its normal", "values": {"valence_offset_eV": null, "conduction_offset_eV": null, "work_of_separation_J_per_m2": 0.28, "shortest_distance_across_A": 3.75, "interface_dipole_eV": -0.01, "alignment": null}, "standard_errors": {"valence_offset_eV": null, "conduction_offset_eV": null, "interface_dipole_eV": 0.2}, "definitions": {"valence_offset_eV": "The film's valence edge less the substrate's.", "conduction_offset_eV": "The film's conduction edge less the substrate's.", "work_of_separation_J_per_m2": "The energy to part the interface into two relaxed slabs, with the film still strained.", "shortest_distance_across_A": "The shortest distance between an atom of the substrate and one of the film.", "interface_dipole_eV": "How far joining raises the film's levels against the substrate's, from where a common vacuum level puts them.", "standard_errors": "Rough allowances for tied endings, a field in a slab, charge in r²SCAN's bands or a semimetal's gap on the k-mesh. They aren't statistical, and leave out the method's own error."}, "search": ["the learned potential PET-MAD, with D3's dispersion, relaxed 32 placings, and has a work of separation of 0.31 J/m² for this one", "Sb₂Te₃ ends, before relaxing and in one cell of its face, in Te, Sb at 1.7 Å", "ZrS₃ ends, before relaxing and in one cell of its face, in S₂, Zr at 1.6 Å, S at 2.5 Å"], "other_endings": [], "bonding": "shortest distance across 3.75 Å (S–Te, the film's atom first); contacts within 1.17 times their covalent radii and 0.7 Å of both atoms' shortest: none", "structure": {"cell_A": [[0.0, 7.417, 0.0], [-10.705, -3.708, 0.0], [0.0, 0.0, 69.12]], "symbols": "Te Sb Te Sb Te Te Sb Te Sb Te Te Sb Te Sb Te Te Sb Te Sb Te Te Sb Te Sb Te Te Sb Te Sb Te Te Sb Te Sb Te Te Sb Te Sb Te Te Sb Te Sb Te Te Sb Te Sb Te Te Sb Te Sb Te Te Sb Te Sb Te Te Sb Te Sb Te Te Sb Te Sb Te Te Sb Te Sb Te S S Zr S S Zr S S S S Zr S S Zr S S S S Zr S S Zr S S S S Zr S S Zr S S S S Zr S S Zr S S S S Zr S S Zr S S S S Zr S S Zr S S S S Zr S S Zr S S S S Zr S S Zr S S S S Zr S S Zr S S S S Zr S S Zr S S S S Zr S S Zr S S", "substrate_atoms": 75, "positions_from_the_learned_potential_A": [[-8.56, 0.0, 7.18], [-6.42, 1.24, 8.87], [-8.56, 2.47, 10.84], [-6.42, 3.71, 12.81], [-6.42, 1.24, 14.51], [-8.56, 2.47, 17.54], [-8.56, 0.0, 19.24], [-6.42, 1.24, 21.22], [-8.56, 2.47, 23.19], [-6.42, 3.71, 24.89], [-6.42, 1.24, 27.92], [-8.56, 2.47, 29.62], [-8.56, 0.01, 31.58], [-6.43, 1.23, 33.57], [-8.58, 2.47, 35.26], [-4.28, 0.0, 7.18], [-2.14, 1.24, 8.87], [-4.28, 2.47, 10.84], [-2.14, 3.71, 12.81], [-2.14, 1.24, 14.51], [-4.28, 2.47, 17.54], [-4.28, 0.0, 19.24], [-2.14, 1.24, 21.22], [-4.28, 2.47, 23.19], [-2.14, 3.71, 24.89], [-2.14, 1.24, 27.92], [-4.28, 2.47, 29.62], [-4.29, 0.0, 31.59], [-2.15, 1.23, 33.56], [-4.27, 2.47, 35.27], [-6.42, 3.71, 7.18], [-4.28, 4.95, 8.87], [-6.42, -1.23, 10.84], [-4.28, -0.0, 12.81], [-4.28, 4.94, 14.51], [-6.42, -1.24, 17.54], [-6.42, 3.71, 19.24], [-4.28, 4.94, 21.22], [-6.42, -1.24, 23.19], [-4.28, -0.0, 24.89], [-4.28, 4.94, 27.92], [-6.42, -1.24, 29.62], [-6.42, 3.71, 31.58], [-4.29, 4.93, 33.56], [-6.43, -1.24, 35.23], [-10.7, 3.71, 7.18], [-8.56, -2.47, 8.87], [-10.7, -1.23, 10.84], [-8.56, -0.0, 12.81], [-8.56, -2.47, 14.51], [-10.71, -1.24, 17.54], [-10.71, -3.71, 19.24], [-8.56, -2.47, 21.22], [-0.0, 2.47, 23.19], [-8.56, -0.0, 24.89], [-8.56, -2.47, 27.92], [-10.71, -1.24, 29.62], [-0.0, 0.01, 31.57], [-8.57, -2.48, 33.55], [-10.7, -1.23, 35.23], [-2.14, 3.71, 7.18], [-10.7, 1.24, 8.87], [-2.14, 6.18, 10.84], [-0.0, 7.42, 12.81], [-0.0, 4.94, 14.51], [-2.14, 6.18, 17.54], [-2.14, 3.71, 19.24], [-0.0, 4.94, 21.22], [-2.14, 6.18, 23.19], [-0.0, 7.42, 24.89], [-10.71, 1.24, 27.92], [-2.14, 6.18, 29.62], [-2.14, 3.71, 31.57], [-0.0, 4.94, 33.55], [-2.15, 6.19, 35.24], [-1.94, 6.19, 61.93], [-5.23, -1.24, 61.94], [-6.26, 4.33, 60.38], [-3.58, 4.33, 59.52], [-6.26, -1.24, 58.55], [-3.58, -1.23, 57.68], [-4.63, 4.34, 56.15], [-2.56, 4.32, 56.12], [-6.07, -1.22, 53.12], [-4.01, -1.24, 53.11], [-5.05, 4.33, 51.57], [-2.37, 4.33, 50.72], [-5.05, -1.23, 49.73], [-2.37, 6.18, 48.88], [-3.41, 4.34, 47.34], [-6.7, 4.32, 47.31], [-4.86, -1.22, 44.32], [-2.79, 6.18, 44.3], [-3.83, 4.33, 42.76], [-6.5, 4.33, 41.9], [-3.83, -1.23, 40.92], [-6.5, -1.23, 40.07], [-2.19, 4.32, 38.51], [-5.47, 4.33, 38.51], [-7.29, 2.48, 61.93], [-10.58, 2.47, 61.94], [-0.9, 4.33, 60.38], [-8.93, 0.62, 59.52], [-0.9, 6.18, 58.55], [-8.94, 2.48, 57.68], [-9.98, 0.63, 56.15], [-7.91, 0.62, 56.12], [-0.72, 6.2, 53.12], [-9.36, 2.47, 53.11], [-10.4, 0.63, 51.57], [-7.72, 0.62, 50.72], [-10.4, 2.48, 49.73], [-7.72, 2.48, 48.88], [-8.76, 0.63, 47.34], [-1.34, 4.32, 47.31], [-10.21, 2.49, 44.32], [-8.15, 2.47, 44.3], [-9.19, 0.63, 42.76], [-1.15, 4.33, 41.9], [-9.18, 2.48, 40.92], [-1.16, 6.19, 40.07], [-7.54, 0.63, 38.51], [-0.12, 4.34, 38.51], [-1.94, 2.48, 61.93], [-5.23, 2.47, 61.94], [-6.26, 0.62, 60.38], [-3.58, 0.62, 59.52], [-6.26, 2.47, 58.55], [-3.58, 2.48, 57.68], [-4.63, 0.63, 56.15], [-2.56, 0.62, 56.12], [-6.07, 2.49, 53.12], [-4.01, 2.47, 53.11], [-5.05, 0.63, 51.57], [-2.37, 0.62, 50.72], [-5.05, 2.48, 49.73], [-2.37, 2.48, 48.88], [-3.41, 0.63, 47.34], [-6.7, 0.62, 47.31], [-4.86, 2.49, 44.32], [-2.79, 2.47, 44.3], [-3.83, 0.63, 42.76], [-6.5, 0.62, 41.9], [-3.83, 2.48, 40.92], [-6.5, 2.48, 40.07], [-2.19, 0.64, 38.52], [-5.47, 0.62, 38.51], [-7.29, -1.23, 61.93], [-10.58, -1.24, 61.94], [-0.9, 0.62, 60.38], [-8.93, -3.09, 59.52], [-0.9, 2.47, 58.55], [-8.94, -1.23, 57.68], [-9.98, -3.08, 56.15], [-7.91, 4.32, 56.12], [-0.72, 2.49, 53.12], [-9.36, -1.24, 53.11], [-10.4, -3.08, 51.57], [-7.72, 4.33, 50.72], [-10.4, -1.23, 49.73], [-7.72, -1.23, 48.88], [-8.76, 4.34, 47.34], [-1.34, 0.62, 47.31], [-10.21, -1.22, 44.32], [-8.15, -1.24, 44.3], [-9.19, -3.08, 42.76], [-1.15, 0.62, 41.9], [-9.18, -1.23, 40.92], [-1.14, 2.48, 40.07], [-7.54, 4.34, 38.51], [-0.12, 0.6, 38.51]], "relaxed_positions_A": [[-8.56, 0.0, 7.18], [-6.42, 1.24, 8.87], [-8.56, 2.47, 10.84], [-6.42, 3.71, 12.81], [-6.42, 1.24, 14.51], [-8.56, 2.47, 17.54], [-8.56, 0.0, 19.24], [-6.42, 1.24, 21.22], [-8.56, 2.47, 23.19], [-6.42, 3.71, 24.89], [-6.42, 1.24, 27.92], [-8.56, 2.47, 29.62], [-8.56, -0.0, 31.6], [-6.43, 1.23, 33.6], [-8.58, 2.46, 35.28], [-4.28, 0.0, 7.18], [-2.14, 1.24, 8.87], [-4.28, 2.47, 10.84], [-2.14, 3.71, 12.81], [-2.14, 1.24, 14.51], [-4.28, 2.47, 17.54], [-4.28, 0.0, 19.24], [-2.14, 1.24, 21.22], [-4.28, 2.47, 23.19], [-2.14, 3.71, 24.89], [-2.14, 1.24, 27.92], [-4.28, 2.47, 29.62], [-4.29, -0.0, 31.6], [-2.14, 1.23, 33.58], [-4.27, 2.46, 35.29], [-6.42, 3.71, 7.18], [-4.28, 4.95, 8.87], [-6.42, -1.23, 10.84], [-4.28, 0.0, 12.81], [-4.28, 4.94, 14.51], [-6.42, -1.24, 17.54], [-6.42, 3.71, 19.24], [-4.28, 4.94, 21.22], [-6.42, -1.24, 23.19], [-4.28, 0.0, 24.89], [-4.28, 4.94, 27.92], [-6.42, -1.24, 29.62], [-6.42, 3.7, 31.6], [-4.28, 4.93, 33.58], [-6.42, -1.25, 35.26], [-10.7, 3.71, 7.18], [-8.56, -2.47, 8.87], [-10.7, -1.23, 10.84], [-8.56, 0.0, 12.81], [-8.56, -2.47, 14.51], [-10.71, -1.24, 17.54], [-10.71, -3.71, 19.24], [-8.56, -2.47, 21.22], [0.0, 2.47, 23.19], [-8.56, 0.0, 24.89], [-8.56, -2.47, 27.92], [-10.71, -1.24, 29.62], [-0.0, -0.0, 31.59], [-8.57, -2.49, 33.58], [-10.7, -1.24, 35.26], [-2.14, 3.71, 7.18], [-10.7, 1.24, 8.87], [-2.14, 6.18, 10.84], [0.0, 7.42, 12.81], [0.0, 4.94, 14.51], [-2.14, 6.18, 17.54], [-2.14, 3.71, 19.24], [0.0, 4.94, 21.22], [-2.14, 6.18, 23.19], [0.0, 7.42, 24.89], [-10.71, 1.24, 27.92], [-2.14, 6.18, 29.62], [-2.14, 3.71, 31.59], [-0.0, 4.94, 33.58], [-2.14, 6.17, 35.26], [-1.94, 6.18, 61.92], [-5.22, -1.25, 61.93], [-6.25, 4.32, 60.38], [-3.58, 4.32, 59.51], [-6.25, -1.24, 58.54], [-3.58, -1.24, 57.68], [-4.62, 4.33, 56.14], [-2.55, 4.32, 56.11], [-6.07, -1.22, 53.12], [-4.0, -1.24, 53.1], [-5.04, 4.33, 51.56], [-2.37, 4.33, 50.71], [-5.04, -1.23, 49.72], [-2.37, 6.18, 48.87], [-3.41, 4.33, 47.33], [-6.69, 4.32, 47.31], [-4.86, -1.22, 44.31], [-2.79, 6.18, 44.3], [-3.83, 4.33, 42.75], [-6.5, 4.33, 41.91], [-3.83, -1.23, 40.91], [-6.5, -1.23, 40.07], [-2.19, 4.32, 38.52], [-5.47, 4.33, 38.52], [-7.29, 2.47, 61.92], [-10.58, 2.46, 61.93], [-0.9, 4.32, 60.38], [-8.93, 0.62, 59.51], [-0.9, 6.18, 58.54], [-8.93, 2.47, 57.68], [-9.97, 0.62, 56.14], [-7.91, 0.61, 56.11], [-0.72, 6.2, 53.12], [-9.36, 2.47, 53.1], [-10.4, 0.62, 51.56], [-7.72, 0.62, 50.71], [-10.4, 2.48, 49.72], [-7.72, 2.47, 48.87], [-8.76, 0.62, 47.33], [-1.34, 4.32, 47.31], [-10.21, 2.49, 44.31], [-8.14, 2.47, 44.3], [-9.18, 0.62, 42.75], [-1.15, 4.33, 41.91], [-9.18, 2.48, 40.91], [-1.16, 6.18, 40.07], [-7.54, 0.62, 38.52], [-0.12, 4.34, 38.52], [-1.94, 2.47, 61.92], [-5.22, 2.46, 61.93], [-6.25, 0.62, 60.38], [-3.58, 0.62, 59.51], [-6.25, 2.47, 58.54], [-3.58, 2.47, 57.68], [-4.62, 0.62, 56.14], [-2.55, 0.61, 56.11], [-6.07, 2.49, 53.12], [-4.0, 2.47, 53.1], [-5.04, 0.62, 51.56], [-2.37, 0.62, 50.71], [-5.04, 2.48, 49.72], [-2.37, 2.47, 48.87], [-3.41, 0.62, 47.33], [-6.69, 0.61, 47.31], [-4.86, 2.49, 44.31], [-2.79, 2.47, 44.3], [-3.83, 0.62, 42.75], [-6.5, 0.62, 41.91], [-3.83, 2.48, 40.91], [-6.51, 2.47, 40.07], [-2.19, 0.64, 38.52], [-5.47, 0.62, 38.52], [-7.29, -1.23, 61.92], [-10.58, -1.25, 61.93], [-0.9, 0.62, 60.38], [-8.93, -3.09, 59.51], [-0.9, 2.47, 58.54], [-8.93, -1.24, 57.68], [-9.97, -3.08, 56.14], [-7.91, 4.32, 56.11], [-0.72, 2.49, 53.12], [-9.36, -1.24, 53.1], [-10.4, -3.09, 51.56], [-7.72, 4.33, 50.71], [-10.4, -1.23, 49.72], [-7.72, -1.24, 48.87], [-8.76, 4.33, 47.33], [-1.34, 0.61, 47.31], [-10.21, -1.22, 44.31], [-8.14, -1.24, 44.3], [-9.18, -3.09, 42.75], [-1.15, 0.62, 41.91], [-9.18, -1.23, 40.91], [-1.14, 2.48, 40.07], [-7.54, 4.34, 38.52], [-0.12, 0.6, 38.52]], "largest_force_eV_per_A": 0.017}, "notes_on_the_results": {"warnings": ["Over the whole zone, and with spin–orbit coupling, HSE06 leaves Sb₂Te₃ next to no gap, so it has no band edges to line up."], "why_null": "Values of hse06_gap_eV, bare_ionisation_energy_eV, bare_electron_affinity_eV, valence_offset_eV, conduction_offset_eV and alignment that aren't known to be sound are left out."}, "run_times": ["structure search with the learned potential PET-MAD and D3 (171 atoms): 181 s on 16 vCPUs (AMD EPYC).", "r²SCAN+rVV10 potentials and edges of a bulk crystal in our DFT code, 2 runs (5 to 8 atoms): 5 to 8 s each on 16 vCPUs (AMD EPYC).", "HSE06 band edges of a bulk crystal in our DFT code, 2 runs (5 to 8 atoms): 9 to 10 s each on 16 vCPUs (AMD EPYC).", "r²SCAN+rVV10 relaxation of a slab in our DFT code, 3 runs (75 to 171 atoms): 106 to 751 s each on 16 vCPUs (Intel Xeon).", "r²SCAN+rVV10 single point of a slab in our DFT code, 3 runs (75 to 171 atoms): 43 to 406 s each on 16 vCPUs (AMD EPYC, Intel Xeon).", "HSE06 band edges of Sb₂Te₃, at listed points and over the zone, in our DFT code (5 atoms): 10 s on 16 vCPUs (AMD EPYC).", "HSE06 band edges of Sb₂Te₃ over the zone, without and with spin–orbit coupling, each started from r²SCAN, in our DFT code (5 atoms): 398 s on 16 vCPUs (Intel Xeon).", "HSE06 band edges of ZrS₃, at listed points and over the zone, in our DFT code (8 atoms): 13 s on 16 vCPUs (AMD EPYC)."]}